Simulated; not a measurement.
{"property": "segregation of a dopant, solute or vacancy to a planar fault", "host": "Ge", "host_structure": "hexagonal-diamond", "fault": "I3 (T2) stacking fault on (0 0 0 1)", "guest": "Ti on a site of Ge, neutral", "series": ["Guests on sites of Ge at the I3 (T2) stacking fault on (0 0 0 1) in hexagonal-diamond Ge"], "definition": "A segregation energy is that of the cell with the guest at a site, less that with it at the reference, 11.9 Å from the fault's middle. A negative one means that the fault binds the guest. The record is for this charge alone, which needn't be the stable one.", "method": "r²SCAN in VASP 6.6.1, with plane waves and PAW, in a fixed periodic cell of 192 sites, in which the faults lie 26 Å apart and the guest 13.9 Å from its images. The learned potential PET-MAD, which knows no charge, relaxed 24 starts, with the guest or its neighbours pushed off each site. r²SCAN relaxed every atom, from each ideal site, shaken and without symmetry. It took the PAW files Ge and Ti_sv, and our own optimiser moved the atoms. Any Bader charges are critic2's, on VASP's grid, and any moments are within the PAW spheres. The plane waves had a cutoff of 350 eV, with Gaussian smearing of 0.01 eV, and energies are taken to zero width. The k-mesh was 2×2×1, shifted off Γ. Each final structure was run with and without spin, unless it had closed shells and a gap of over 0.4 eV, and the lower state kept. HSE06 and PBEsol repeated the main sites as single points on r²SCAN's structures, at 350 and 350 eV. The structures were scaled by 1.004 for PBEsol, which brings the pure host to that functional's own volume. HSE06 began from r²SCAN's spin, at the one k-point (¼, ¼, ¼) and with a coarser grid for the orbitals, and its energies add r²SCAN's change from those to its own mesh and grid. There is no spin–orbit coupling, and no vibration or temperature. Neighbours are listed out to 2.99 Å, or to 1.22 times the nearest one's distance if that is more. The clean fault's and the perfect crystal's values are from smaller cells, with their own meshes and cutoffs.", "known_errors": "No segregation energy has been checked against a measurement. Wider or longer cells moved ten guests' energies by 0.003 eV (3%) on average, and at most by 0.019. A search with about three times the starts, and harder shakes, changed one of 32 cases drawn at random by over 0.01 eV: an interstitial H, by 0.08. None of those guests had a lone pair. Any checks and tests that are quoted were made in another program, our DFT code, on like cells. On 33 cases in semiconductors, the two programs' segregation energies differed on average by 0.005 eV (2%) in r²SCAN and 0.004 (2%) in HSE06, and at most by 0.04 of 1.5 eV.", "segregation_energy_on_the_site_nearest_the_fault's_middle_eV": {"r2SCAN": 0.089, "HSE06": 0.081, "PBEsol": 0.097}, "lowest_site_near_the_fault": {"height_ang": -5.35, "segregation_energy_eV": {"r2SCAN": 0.073, "HSE06": 0.065, "PBEsol": 0.076}}, "sites": [{"height_ang": -1.24, "segregation_energy_eV": {"r2SCAN": 0.089, "HSE06": 0.081, "PBEsol": 0.097}, "r2SCAN": {"without_the_guest": {"stacking": "hexagonal", "neighbours_ang": "3 Ge at 2.453, 1 Ge at 2.477"}, "neighbours_ang": "1 Ge at 2.508, 3 Ge at 2.520", "move_off_the_site_ang": 0.03, "bader_charge_e": 1.3, "gap_on_a_mesh_that_misses_the_band_edges_eV": 0.6}}, {"height_ang": -2.07, "segregation_energy_eV": {"r2SCAN": 0.127, "HSE06": 0.113, "PBEsol": 0.144}, "r2SCAN": {"without_the_guest": {"stacking": "cubic", "neighbours_ang": "4 Ge at 2.453"}, "neighbours_ang": "3 Ge at 2.516, 1 Ge at 2.523", "move_off_the_site_ang": 0.04, "bader_charge_e": 1.3, "gap_on_a_mesh_that_misses_the_band_edges_eV": 0.53}}, {"height_ang": -4.52, "segregation_energy_eV": {"r2SCAN": 0.124}, "r2SCAN": {"without_the_guest": {"stacking": "cubic", "neighbours_ang": "4 Ge at 2.453"}, "neighbours_ang": "3 Ge at 2.517, 1 Ge at 2.523", "move_off_the_site_ang": 0.03, "bader_charge_e": 1.3, "gap_on_a_mesh_that_misses_the_band_edges_eV": 0.54}}, {"height_ang": -5.35, "segregation_energy_eV": {"r2SCAN": 0.073, "HSE06": 0.065, "PBEsol": 0.076}, "r2SCAN": {"without_the_guest": {"stacking": "hexagonal", "neighbours_ang": "3 Ge at 2.453, 1 Ge at 2.474"}, "neighbours_ang": "1 Ge at 2.506, 3 Ge at 2.518", "move_off_the_site_ang": 0.02, "bader_charge_e": 1.3, "gap_on_a_mesh_that_misses_the_band_edges_eV": 0.62}}, {"height_ang": -11.12, "segregation_energy_eV": {"r2SCAN": -0.001}, "r2SCAN": {"without_the_guest": {"stacking": "hexagonal", "neighbours_ang": "3 Ge at 2.454, 1 Ge at 2.472"}, "neighbours_ang": "1 Ge at 2.508, 3 Ge at 2.521", "move_off_the_site_ang": 0.01, "bader_charge_e": 1.3, "gap_on_a_mesh_that_misses_the_band_edges_eV": 0.63}}, {"height_ang": 11.95, "role": "the reference", "stands_at_eV": 0.0, "r2SCAN": {"without_the_guest": {"stacking": "hexagonal", "neighbours_ang": "3 Ge at 2.454, 1 Ge at 2.472"}, "neighbours_ang": "1 Ge at 2.510, 3 Ge at 2.521", "move_off_the_site_ang": 0.01, "bader_charge_e": 1.3, "gap_on_a_mesh_that_misses_the_band_edges_eV": 0.64}}], "change_in_the_fault's_energy_for_each_percent_of_those_sites_mJ_per_m2": {"about": "It's an estimate for dilute guests spread at random, with no segregation. One part sums the energies on the 8 atomic planes of Ge nearest the fault, and is uncertain by about 0.5, from the reference alone. The other is from the fault's own stress, as each per cent changes the lattice by +0.107%, taken as alike along all axes.", "r2SCAN": 8.6, "its_parts": {"from_the_sites": 9.6}}, "relaxation_volume_at_the_reference_from_the_cell's_pressure_r2SCAN_ang3": 7.3, "clean_fault_r2SCAN": {"energy_mJ_per_m2": -93.2, "expansion_along_the_normal_ang": -0.052, "volume_for_each_site_ang3": 22.84}, "perfect_crystal_r2SCAN": {"space_group": "P6_3/mmc (194)", "unstrained_cell_to_which_the_indices_refer": {"a_ang": 4.0, "b_ang": 4.0, "c_ang": 6.608, "alpha": 90.0, "beta": 90.0, "gamma": 120.0}, "bulk_modulus_at_fixed_shape_and_sites_GPa": 74, "unstrained_gap_on_its_own_denser_mesh_eV": 0.1}, "structures_r2SCAN": {"about": "The atoms are those nearest the guest, in Å from it, with z along the fault's normal.", "cell_ang": [[11.999, -6.927, 0.0], [0.0, 13.855, 0.0], [0.0, 0.0, 26.379]], "at_a_height_of_-1.24_ang": ["Ti 0.000 0.000 0.000", "Ge 0.002 0.002 2.508", "Ge -2.043 -1.179 -0.888", "Ge 0.001 2.358 -0.888", "Ge 2.043 -1.178 -0.888", "Ge -2.013 -3.476 -0.032", "Ge -4.018 -0.005 -0.033", "Ge 2.005 3.482 -0.033", "Ge 4.019 -0.004 -0.033", "Ge 2.016 -3.476 -0.033", "Ge -2.003 3.484 -0.033", "Ge -2.008 -1.159 3.302", "Ge 0.002 2.324 3.301", "Ge 2.013 -1.160 3.301", "Ge -2.018 -1.165 -3.334", "Ge 2.019 -1.165 -3.335", "Ge 0.001 2.331 -3.335"], "at_the_reference": ["Ti 0.000 0.000 0.000", "Ge -0.006 -0.002 2.510", "Ge 2.051 1.185 -0.860", "Ge -0.005 -2.370 -0.859", "Ge -2.055 1.181 -0.859", "Ge 4.017 0.003 0.005", "Ge 2.011 3.479 0.005", "Ge 2.001 -3.487 0.004", "Ge -2.020 3.477 0.004", "Ge -2.011 -3.486 0.004", "Ge -4.024 0.003 0.004", "Ge 2.000 1.156 3.331", "Ge 2.019 1.167 -3.318", "Ge -0.006 -2.319 3.331", "Ge -0.004 -2.339 -3.317", "Ge -2.028 1.167 -3.317", "Ge -2.012 1.156 3.331", "Ge -0.004 -0.002 -4.111"]}, "run_times": ["r²SCAN relaxation of the perfect crystal, in VASP (4 atoms): 275 s on 16 vCPUs (AMD EPYC).", "r²SCAN relaxation of a fault, with single points of it and of the perfect crystal, in VASP (16 atoms): 257 s on 32 vCPUs (AMD EPYC).", "a search of a guest's sites and forms on the learned potential PET-MAD (192 atoms): 114 s on 16 vCPUs (AMD EPYC).", "r²SCAN runs of the wide cell without a guest, in VASP, 2 runs (192 atoms): 477 to 2,757 s each on 32 vCPUs (AMD EPYC).", "r²SCAN relaxation and single point of a guest at one site, in VASP, 6 runs (192 atoms): 1,340 to 2,828 s each on 32 vCPUs (AMD EPYC).", "HSE06 single points on r²SCAN's structures, in VASP, 4 runs (192 atoms): 3,440 to 4,488 s each on 32 vCPUs (AMD EPYC, Intel Xeon).", "PBEsol search for the perfect crystal's volume, in VASP (4 atoms): 21 s on 16 vCPUs (AMD EPYC).", "PBEsol single points on r²SCAN's structures, in VASP, 4 runs (192 atoms): 1,708 to 2,779 s each on 32 vCPUs (AMD EPYC)."]}